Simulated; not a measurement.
{"series": "The cleavage of fcc Cu on (1 1 1), with Mn on Cu sites", "what_changes": "the coverage", "about": "These values are gathered from the members' own records, and the series may have further members that aren't given here. A pair of members is compared in the methods that have both. The methods disagree on it if two put it in opposite orders, each by more than any stated margin, and it's otherwise too close to tell if one is within that margin. Signs are counted likewise. A percentage is null where the mean size is within the margin. Agreement between methods doesn't show that they're right.", "quantities": [{"quantity": "the change in the relaxed work of separation, in eV for each guest", "methods_and_checks": ["The work of separation is the energy to part the crystal at a cut, per unit area, and so is the sum of the two new faces' energies. The rigid one moves the two sides apart with no atom relaxed, and the traction is its slope with the opening. The relaxed work's change for each guest is the guest's energy on the new face less that in the crystal, which is the segregation energy in Rice and Wang's theory of embrittlement. A negative one weakens the crystal. The number of guests is fixed, as in a fast fracture, and every cell is neutral. r²SCAN relaxed a member in VASP 6.6.1 (a patched build), and any other functional is a single point on its structures, strained to its own lattice but for HSE06 and r²SCAN+rVV10. On the cases calculated so far, the main method missed its check against published measurements, most of them taken from abstracts or at second hand: against solutes' measured enthalpies of segregation to elements' surfaces, the sign was right in 63 of 69. The size was off by 85% (0.33 eV) at the median of 30, and typically 1.7 times the measured one, and the order was right in 87% of the pairs whose measurements differ by over 30%."], "members": [{"member": "2.01 per nm²", "r2SCAN": -0.17, "PBEsol": 0.03, "RPBE": 0.04, "r2SCAN+rVV10": -0.18}, {"member": "4.52 per nm²", "r2SCAN": -0.21, "PBEsol": -0.02, "RPBE": 0.0, "r2SCAN+rVV10": -0.22}, {"member": "6.03 per nm²", "r2SCAN": -0.12, "PBEsol": 0.11, "RPBE": 0.09, "r2SCAN+rVV10": -0.13}, {"member": "9.04 per nm²", "r2SCAN": -0.05, "PBEsol": 0.12, "RPBE": 0.1, "r2SCAN+rVV10": -0.06}, {"member": "18.09 per nm²", "r2SCAN": 0.09, "PBEsol": 0.3, "RPBE": 0.22, "r2SCAN+rVV10": 0.09}], "agreement": {"margin": 0.03, "all methods": {"on_each_member's_sign": {"agree": 1, "disagree": 3, "too_close_to_tell": 1}, "on_each_pair's_order": {"agree": 9, "disagree": 0, "too_close_to_tell": 1}}, "PBEsol against r2SCAN": {"on_each_member's_sign": {"agree": 1, "disagree": 2, "too_close_to_tell": 2}, "on_each_pair's_order": {"agree": 9, "disagree": 0, "too_close_to_tell": 1}, "mean_difference": 0.2, "mean_absolute_difference_as_percent_of_the_mean_size": 156.2, "mean_absolute_difference_in_changes_between_members_as_percent_of_their_mean_size": 19.4}, "RPBE against r2SCAN": {"on_each_member's_sign": {"agree": 1, "disagree": 3, "too_close_to_tell": 1}, "on_each_pair's_order": {"agree": 9, "disagree": 0, "too_close_to_tell": 1}, "mean_difference": 0.182, "mean_absolute_difference_as_percent_of_the_mean_size": 142.2, "mean_absolute_difference_in_changes_between_members_as_percent_of_their_mean_size": 30.6}, "r2SCAN+rVV10 against r2SCAN": {"on_each_member's_sign": {"agree": 5, "disagree": 0}, "on_each_pair's_order": {"agree": 10, "disagree": 0}, "mean_difference": -0.008, "mean_absolute_difference_as_percent_of_the_mean_size": 6.2, "mean_absolute_difference_in_changes_between_members_as_percent_of_their_mean_size": 2.8}}}, {"quantity": "the change in the peak of the rigid traction, in per cent", "methods_and_checks": ["The work of separation is the energy to part the crystal at a cut, per unit area, and so is the sum of the two new faces' energies. The rigid one moves the two sides apart with no atom relaxed, and the traction is its slope with the opening. The relaxed work's change for each guest is the guest's energy on the new face less that in the crystal, which is the segregation energy in Rice and Wang's theory of embrittlement. A negative one weakens the crystal. The number of guests is fixed, as in a fast fracture, and every cell is neutral. r²SCAN relaxed a member in VASP 6.6.1 (a patched build), and any other functional is a single point on its structures, strained to its own lattice but for HSE06 and r²SCAN+rVV10. On the cases calculated so far, the main method missed its check against published measurements, most of them taken from abstracts or at second hand: against solutes' measured enthalpies of segregation to elements' surfaces, the sign was right in 63 of 69. The size was off by 85% (0.33 eV) at the median of 30, and typically 1.7 times the measured one, and the order was right in 87% of the pairs whose measurements differ by over 30%."], "members": [{"member": "2.01 per nm²", "r2SCAN": -1.5, "PBEsol": -1.0, "RPBE": -0.5, "r2SCAN+rVV10": -1.6}, {"member": "4.52 per nm²", "r2SCAN": -3.1, "PBEsol": -0.8, "RPBE": -1.0, "r2SCAN+rVV10": -3.0}, {"member": "6.03 per nm²", "r2SCAN": -0.4, "PBEsol": 2.6, "RPBE": 2.3, "r2SCAN+rVV10": -1.0}, {"member": "9.04 per nm²", "r2SCAN": -0.3, "PBEsol": 5.2, "RPBE": 4.6, "r2SCAN+rVV10": -0.8}, {"member": "18.09 per nm²", "r2SCAN": 7.1, "PBEsol": 22.8, "RPBE": 19.3, "r2SCAN+rVV10": 6.1}], "agreement": {"margin": 1.0, "all methods": {"on_each_member's_sign": {"agree": 1, "disagree": 0, "too_close_to_tell": 4}, "on_each_pair's_order": {"agree": 6, "disagree": 0, "too_close_to_tell": 4}}, "PBEsol against r2SCAN": {"on_each_member's_sign": {"agree": 1, "disagree": 0, "too_close_to_tell": 4}, "on_each_pair's_order": {"agree": 8, "disagree": 0, "too_close_to_tell": 2}, "mean_difference": 5.4, "mean_absolute_difference_as_percent_of_the_mean_size": 217.7, "mean_absolute_difference_in_changes_between_members_as_percent_of_their_mean_size": 155.6}, "RPBE against r2SCAN": {"on_each_member's_sign": {"agree": 1, "disagree": 0, "too_close_to_tell": 4}, "on_each_pair's_order": {"agree": 8, "disagree": 0, "too_close_to_tell": 2}, "mean_difference": 4.58, "mean_absolute_difference_as_percent_of_the_mean_size": 184.7, "mean_absolute_difference_in_changes_between_members_as_percent_of_their_mean_size": 116.7}, "r2SCAN+rVV10 against r2SCAN": {"on_each_member's_sign": {"agree": 3, "disagree": 0, "too_close_to_tell": 2}, "on_each_pair's_order": {"agree": 7, "disagree": 0, "too_close_to_tell": 3}, "mean_difference": -0.42, "mean_absolute_difference_as_percent_of_the_mean_size": 18.5, "mean_absolute_difference_in_changes_between_members_as_percent_of_their_mean_size": 12.5}}}]}